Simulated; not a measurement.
{"material": "I4/mmm WSi₂(110) on I-42d MgSiAs₂(100)", "family": "metals on semiconductors and insulators", "design": {"substrate": "MgSiAs2", "film": "WSi2", "fit": 1}, "method": "One abrupt interface between two stoichiometric slabs in vacuum, at 0 K, with the film strained to the substrate. Indices are on the axes of each space group's standard setting. Each crystal was relaxed beforehand in r²SCAN+rVV10 in VASP. The learned potential PET-MAD ranked its faces and endings, and with D3 chose the arrangement, and but for magnetic metals and some other magnets set the film's thinning and inner displacements and each slab's far face, which DFT holds as they are. r²SCAN+rVV10 in our DFT code (PAW, 480 eV, dipole correction) relaxed up to 6 Å on each side of the interface, and the same atoms of each slab alone, for up to three pairs of endings. The values are those of the pair with the highest work of separation less the cost of its two cuts, which is the potential's less what the bare slabs gain in DFT. Band edges are those of the unstrained bulk crystals in HSE06, plus any spin–orbit shift from r²SCAN in VASP, lined up by the atoms' potentials in each slab's middle, and followed to the interface along any field there.", "check_against_measurements": {"summary": "The barriers were compared with published measurements on 249 pairs, whatever face was measured and with a pair's two barriers related by its measured gap, and were 0.45 eV off for electrons and 0.53 for holes (root mean square), with the largest misses on wide gaps. Their differences between two substrates under one metal beat predicting none, though for electrons only narrowly without the gaps of over 5 eV, but those between two metals on one substrate didn't: they were 0.44 eV off against 0.38, though 70% of those measured at 0.2 eV or more had the right sign. The works were compared with those of 62 pairs, mostly from liquid drops on ceramics or glass and then raised by 28% (the median by which the solid metals' calculated surface energies exceed their liquids' measured surface tensions), and were 0.76 J/m² too high on average, most of all on nitrides, SiC and diamond, and their differences were worse than predicting none (1.04 against 0.54 J/m²). The dipole is unchecked. Where two metals' barriers were calculated to differ by 0.65 eV or more, the measured difference was typically a third of that, so a ranking of metals is the calculation's, and may not hold in real contacts. The 25 electron barriers that were calculated at 0.6 eV or less, with 1.5 eV or more for holes, were 0.5 eV too low on average. About a fifth of the library was added after this comparison: most of its magnets, ordered alloys and semimetals, every crystal of over 24 atoms, and those with Pr, Nd or a noble gas. Eleven electron barriers with those metals, seven of them Cr's, were then 0.77 eV off, or 0.43 without Cr on BN, which was 2.2 eV too low. Three more were stopped unfinished.", "properties": {"electron barrier": {"bar": "missed, with an error in a change of substrate of 0.63 eV, against a bar of 0.40 and 1.31 for predicting no change", "least_change_taken_as_resolved": "0.65 eV"}, "hole barrier": {"bar": "missed, with an error in a change of substrate of 0.80 eV, against a bar of 0.40 and 1.71 for predicting no change", "least_change_taken_as_resolved": "0.8 eV"}}, "failed": {"a barrier's change between two metals on one substrate": "an error of 0.44 eV, against a bar of 0.40 and 0.38 for predicting no change", "work of separation": "an error in a change of 1.04 J/m², against a bar of 0.45 and 0.54 for predicting no change"}}, "warnings": ["Nothing tests how far the two crystals would react in time, or whether this interface could be grown. Other faces, endings or oxygen contents can give very different values."], "caution": "Some of these results are doubtful; see the notes after them.", "substrate": {"formula": "MgSiAs2", "space_group": "I-42d", "lattice_lengths_A": [5.901, 5.901, 10.67], "face": "(100)", "cells_in_the_ending": 1, "outer_planes_before_relaxing": "As₂, Mg₂Si₂ at 1.5 Å, As₃ at 2.9 Å (the cut goes through a plane of As₄, and leaves it partly filled, with As₂)", "on_the_relaxed_bare_face": "each element's outermost atom lies at a depth of 0.0 Å for As, 1.6 Å for Si and 1.7 Å for Mg", "hse06_gap_eV": 1.76, "r2scan_rvv10_gap_without_spin_orbit_coupling_eV": 1.47, "spin_orbit_coupling_included": true, "bare_ionisation_energy_eV": 5.53, "bare_electron_affinity_eV": 3.77}, "film": {"formula": "WSi2", "space_group": "I4/mmm", "lattice_lengths_A": [3.204, 3.204, 7.795], "face": "(110)", "cells_in_the_ending": 1, "outer_planes_before_relaxing": "WSi₂, WSi₂ at 2.3 Å", "on_the_relaxed_bare_face": "each element's outermost atom lies at a depth of 0.0 Å for Si and 0.1 Å for W", "note": "The lattice lengths are the unstrained crystal's, and the bare levels the strained film's.", "bare_work_function_eV": 4.29}, "fit": "7 cells of WSi₂(110) on 2 of MgSiAs₂(100), with [1-13] along [010], in 125.9 Å² and 254 atoms; the film is strained by +2.8% and −0.9% in the plane and +0.2% along its normal", "values": {"electron_barrier_eV": 0.94, "hole_barrier_eV": 0.81, "work_of_separation_J_per_m2": 1.78, "shortest_distance_across_A": 2.32, "interface_dipole_eV": -0.42}, "standard_errors": {"work_of_separation_J_per_m2": 0.04, "electron_barrier_eV": 0.05, "hole_barrier_eV": 0.05, "interface_dipole_eV": 0.12, "shortest_distance_across_A": 0.01}, "definitions": {"electron_barrier_eV": "The substrate's conduction edge less the Fermi level.", "hole_barrier_eV": "The Fermi level less the substrate's valence edge.", "work_of_separation_J_per_m2": "The energy to part the interface into two relaxed slabs, with the film still strained.", "shortest_distance_across_A": "The shortest distance between an atom of the substrate and one of the film.", "interface_dipole_eV": "How far joining raises the film's levels against the substrate's, from where a common vacuum level puts them.", "standard_errors": "Rough allowances for tied endings, a field in a slab, charge in r²SCAN's bands or a semimetal's gap on the k-mesh. They aren't statistical, and leave out the method's own error."}, "search": ["the learned potential PET-MAD, with D3's dispersion, relaxed 32 placings of 2 pairs of endings, and has a work of separation of 1.85 J/m² for this one", "MgSiAs₂ ends, before relaxing and in one cell of its face, in As₂, Mg₂Si₂ at 1.5 Å, As₃ at 2.9 Å (the cut goes through a plane of As₄, and leaves it partly filled, with As₂)", "WSi₂ ends, before relaxing and in one cell of its face, in WSi₂, WSi₂ at 2.3 Å"], "other_endings": ["in the same DFT with MgSiAs₂ ending in MgSi, As₃ at 1.4 Å, As at 1.7 Å, Mg₂Si₂ at 3.0 Å (the cut goes through a plane of Mg₂Si₂, and leaves it partly filled, with MgSi), which ranks 0.00 J/m² behind: electron barrier 0.84 eV, hole barrier 0.92 eV, dipole −0.18 eV and work of separation 1.85 J/m², with a bare ionisation energy of 5.39 eV for MgSiAs₂ and Si–Si nearest across (its joined cell's furthest atom, of Mg, moved 2.24 Å; less sure, for a rearranged joined cell, a rearranged bare slab and the start of a reaction or of mixing)", "another pair of endings ties with the first, in this ranking or in the potential's alone, so its values could have come first"], "bonding": "shortest distance across 2.32 Å (Si–As, the film's atom first); contacts within 1.17 times their covalent radii and 0.7 Å of both atoms' shortest: Si–As 3.2 per nm² at 2.32–2.56 Å, W–As 4.0 per nm² at 2.48–2.92 Å, W–Si 2.4 per nm² at 2.52–2.68 Å, Si–Mg 4.8 per nm² at 2.72–2.95 Å, W–Mg 2.4 per nm² at 2.96–3.09 Å", "structure": {"cell_A": [[-11.802, 0.0, 0.0], [-5.901, -10.67, 0.0], [0.0, 0.0, 50.4]], "symbols": "As As Mg Mg Si Si As As As As Mg Mg Si Si As As As As Mg Mg Si Si As As As As Mg Mg Si Si As As As As Mg Mg Si Si As As As As Mg Mg Si Si As As As As Mg Mg Si Si As As As As Mg Mg Si Si As As As As Mg Mg Si Si As As As As Mg Mg Si Si As As As As Mg Mg Si Si As As As As Mg Mg Si Si As As As As Mg Mg Si Si As As As As Mg Mg Si Si As As As As Mg Mg Si Si As As As As Mg Mg Si Si As As W Si Si W Si Si W Si Si W Si Si W Si Si W Si Si W Si Si W Si Si W Si Si W Si Si W Si Si W Si Si W Si Si W Si Si W Si Si W Si Si W Si Si W Si Si W Si Si W Si Si W Si Si W Si Si W Si Si W Si Si W Si Si W Si Si W Si Si W Si Si W Si Si W Si Si W Si Si W Si Si W Si Si W Si Si W Si Si W Si Si W Si Si W Si Si W Si Si W Si Si W Si Si W Si Si", "substrate_atoms": 128, "positions_from_the_learned_potential_A": [[-10.02, -3.09, 7.19], [-8.03, -1.51, 7.45], [-9.24, -4.81, 8.95], [-11.2, -8.87, 9.13], [-9.25, -10.62, 8.81], [-11.82, -2.46, 8.76], [-10.55, -1.24, 10.32], [-7.68, -9.34, 10.1], [-7.08, -4.08, 10.1], [-10.34, -6.7, 10.39], [-11.99, -10.51, 11.85], [-8.81, -2.69, 11.68], [-11.81, -5.35, 11.69], [-8.82, -7.99, 11.68], [-7.38, -6.67, 12.97], [-10.54, -4.0, 13.18], [-10.11, -9.34, 13.18], [-7.38, -1.33, 13.39], [-8.85, -5.33, 14.66], [-11.8, -8.0, 14.66], [-2.95, 0.0, 14.66], [-11.8, -2.67, 14.66], [-10.33, -1.33, 15.92], [-7.59, -9.34, 16.13], [-7.16, -4.0, 16.13], [-10.33, -6.67, 16.34], [-5.9, 0.0, 17.61], [-8.85, -2.67, 17.61], [-11.8, -5.33, 17.61], [-8.85, -8.0, 17.61], [-7.38, -6.67, 18.87], [-10.54, -4.0, 19.08], [-10.11, -9.34, 19.08], [-7.38, -1.33, 19.3], [-8.85, -5.33, 20.56], [-11.8, -8.0, 20.56], [-2.95, 0.0, 20.56], [-11.8, -2.67, 20.56], [-10.33, -1.33, 21.82], [-7.59, -9.34, 22.03], [-7.16, -4.0, 22.03], [-10.33, -6.67, 22.25], [-5.9, 0.0, 23.51], [-8.85, -2.67, 23.51], [-11.8, -5.33, 23.51], [-8.85, -8.0, 23.51], [-7.38, -6.67, 24.77], [-10.54, -4.0, 24.98], [-10.11, -9.34, 24.98], [-7.39, -1.32, 25.21], [-8.51, -4.93, 26.28], [-11.85, -8.05, 26.5], [-2.94, -0.09, 26.37], [-11.8, -2.71, 26.42], [-10.44, -1.31, 27.65], [-7.52, -9.59, 27.86], [-7.14, -3.7, 28.12], [-10.08, -6.4, 27.54], [-6.28, -0.56, 29.35], [-9.07, -2.49, 29.48], [-10.89, -5.23, 29.48], [-8.9, -7.93, 28.8], [-6.9, -7.19, 29.8], [-10.8, -8.95, 29.73], [-4.12, -3.09, 7.19], [-2.13, -1.51, 7.45], [-3.34, -4.81, 8.95], [-5.3, -8.87, 9.13], [-15.15, -10.62, 8.81], [-5.92, -2.46, 8.76], [-4.65, -1.24, 10.32], [-13.58, -9.34, 10.1], [-12.98, -4.08, 10.1], [-4.44, -6.7, 10.39], [-6.08, -10.51, 11.85], [-2.9, -2.69, 11.68], [-5.91, -5.35, 11.69], [-14.72, -7.99, 11.68], [-13.28, -6.67, 12.97], [-4.64, -4.0, 13.18], [-16.01, -9.34, 13.18], [-1.48, -1.33, 13.39], [-2.95, -5.33, 14.66], [-5.9, -8.0, 14.66], [-8.85, 0.0, 14.66], [-5.9, -2.67, 14.66], [-4.43, -1.33, 15.92], [-13.49, -9.34, 16.13], [-13.06, -4.0, 16.13], [-4.43, -6.67, 16.34], [0.0, 0.0, 17.61], [-2.95, -2.67, 17.61], [-5.9, -5.33, 17.61], [-14.75, -8.0, 17.61], [-13.28, -6.67, 18.87], [-4.64, -4.0, 19.08], [-16.01, -9.34, 19.08], [-1.48, -1.33, 19.3], [-2.95, -5.33, 20.56], [-5.9, -8.0, 20.56], [-8.85, 0.0, 20.56], [-5.9, -2.67, 20.56], [-4.43, -1.33, 21.82], [-13.49, -9.34, 22.03], [-13.06, -4.0, 22.03], [-4.43, -6.67, 22.25], [0.0, 0.0, 23.51], [-2.95, -2.67, 23.51], [-5.9, -5.33, 23.51], [-14.75, -8.0, 23.51], [-13.28, -6.67, 24.77], [-4.64, -4.0, 24.98], [-16.01, -9.34, 24.98], [-1.47, -1.42, 25.14], [-14.47, -5.08, 26.51], [-5.8, -7.91, 26.57], [-8.91, -0.01, 26.46], [-5.88, -2.64, 26.44], [-4.34, -1.45, 27.74], [-13.58, -9.43, 28.0], [-12.7, -3.77, 28.33], [-4.24, -6.3, 28.18], [-0.82, -1.03, 29.35], [-3.31, -3.18, 29.54], [-5.77, -4.99, 29.6], [-14.79, -7.86, 29.52], [-12.5, -6.97, 29.69], [-16.41, -9.97, 30.17], [-0.96, -0.12, 43.06], [-9.44, -10.26, 43.2], [-10.2, -0.64, 43.21], [-8.97, -0.88, 40.86], [-11.5, -0.37, 40.93], [-8.13, -10.53, 40.94], [-0.96, -0.12, 38.66], [-9.41, -10.27, 38.66], [-10.23, -0.63, 38.66], [-8.97, -0.88, 36.4], [-11.51, -0.37, 36.42], [-8.12, -10.53, 36.42], [-0.97, -0.1, 34.19], [-9.39, -10.27, 34.15], [-10.22, -0.62, 34.16], [-1.42, -2.39, 31.97], [-11.58, -0.51, 32.0], [-8.13, -10.5, 31.82], [-10.24, -7.74, 43.06], [-12.81, -7.21, 43.2], [-7.67, -8.27, 43.21], [-6.44, -8.5, 40.86], [-8.98, -7.99, 40.93], [-11.5, -7.48, 40.94], [-10.24, -7.74, 38.66], [-12.78, -7.22, 38.66], [-7.7, -8.25, 38.66], [-6.45, -8.49, 36.41], [-8.98, -7.99, 36.43], [-11.49, -7.48, 36.43], [-10.23, -7.73, 34.22], [-12.76, -7.22, 34.18], [-7.7, -8.24, 34.15], [-10.67, -9.98, 32.0], [-8.98, -7.92, 31.95], [-11.46, -7.45, 32.0], [-13.61, -4.69, 43.06], [-4.38, -4.16, 43.2], [-11.04, -5.22, 43.21], [-9.82, -5.45, 40.86], [-12.35, -4.94, 40.93], [-3.07, -4.44, 40.94], [-13.61, -4.69, 38.66], [-4.35, -4.18, 38.66], [-11.07, -5.2, 38.66], [-9.82, -5.44, 36.4], [-12.35, -4.93, 36.42], [-3.07, -4.43, 36.42], [-13.62, -4.7, 34.19], [-4.34, -4.17, 34.13], [-11.08, -5.18, 34.15], [-13.97, -7.02, 31.9], [-12.37, -4.85, 31.93], [-3.0, -4.49, 31.9], [-5.18, -1.64, 43.06], [-7.75, -1.12, 43.2], [-2.61, -2.17, 43.21], [-1.39, -2.4, 40.86], [-3.92, -1.89, 40.93], [-6.44, -1.39, 40.94], [-5.18, -1.64, 38.66], [-7.72, -1.13, 38.66], [-2.64, -2.15, 38.66], [-1.39, -2.4, 36.4], [-3.92, -1.89, 36.41], [-6.43, -1.39, 36.42], [-5.19, -1.65, 34.17], [-7.71, -1.13, 34.15], [-2.65, -2.14, 34.13], [-5.55, -3.96, 31.89], [-3.94, -1.8, 31.88], [-6.43, -1.43, 31.9], [-14.45, -9.26, 43.06], [-5.22, -8.74, 43.2], [-11.89, -9.79, 43.21], [-10.66, -10.03, 40.86], [-13.19, -9.51, 40.93], [-15.72, -9.01, 40.94], [-14.45, -9.26, 38.66], [-5.19, -8.75, 38.66], [-11.91, -9.77, 38.66], [-10.66, -10.03, 36.41], [-13.19, -9.51, 36.43], [-15.71, -9.01, 36.43], [-14.45, -9.25, 34.2], [-5.2, -8.75, 34.19], [-11.92, -9.77, 34.17], [-8.99, -0.88, 31.95], [-13.2, -9.57, 31.94], [-15.67, -8.83, 32.07], [-6.02, -6.21, 43.06], [-8.59, -5.69, 43.2], [-15.26, -6.74, 43.21], [-14.03, -6.98, 40.86], [-4.76, -6.47, 40.93], [-7.29, -5.96, 40.94], [-6.02, -6.21, 38.66], [-8.56, -5.7, 38.66], [-15.28, -6.72, 38.66], [-14.03, -6.97, 36.41], [-4.78, -6.46, 36.42], [-7.28, -5.95, 36.41], [-6.02, -6.21, 34.15], [-8.56, -5.69, 34.15], [-15.29, -6.7, 34.18], [-6.41, -8.49, 31.95], [-4.74, -6.43, 31.93], [-7.35, -5.87, 31.83], [-9.39, -3.17, 43.06], [-11.96, -2.64, 43.2], [-6.83, -3.69, 43.21], [-5.6, -3.93, 40.86], [-8.13, -3.42, 40.93], [-10.66, -2.91, 40.94], [-9.39, -3.16, 38.66], [-11.93, -2.65, 38.66], [-6.85, -3.67, 38.66], [-5.6, -3.93, 36.4], [-8.14, -3.41, 36.41], [-10.65, -2.91, 36.41], [-9.39, -3.15, 34.16], [-11.94, -2.65, 34.15], [-6.85, -3.67, 34.13], [-9.87, -5.39, 31.93], [-8.14, -3.38, 31.9], [-10.67, -2.89, 31.87]], "relaxed_positions_A": [[-10.02, -3.09, 7.19], [-8.03, -1.51, 7.45], [-9.24, -4.81, 8.95], [-11.2, -8.87, 9.13], [-9.25, -10.62, 8.81], [-11.82, -2.46, 8.76], [-10.55, -1.24, 10.32], [-7.68, -9.34, 10.1], [-7.08, -4.08, 10.1], [-10.34, -6.7, 10.39], [-11.99, -10.51, 11.85], [-8.81, -2.69, 11.68], [-11.81, -5.35, 11.69], [-8.82, -7.99, 11.68], [-7.38, -6.67, 12.97], [-10.54, -4.0, 13.18], [-10.11, -9.34, 13.18], [-7.38, -1.33, 13.39], [-8.85, -5.33, 14.66], [-11.8, -8.0, 14.66], [-2.95, 0.0, 14.66], [-11.8, -2.67, 14.66], [-10.33, -1.33, 15.92], [-7.59, -9.34, 16.13], [-7.16, -4.0, 16.13], [-10.33, -6.67, 16.34], [-5.9, 0.0, 17.61], [-8.85, -2.67, 17.61], [-11.8, -5.33, 17.61], [-8.85, -8.0, 17.61], [-7.38, -6.67, 18.87], [-10.54, -4.0, 19.08], [-10.11, -9.34, 19.08], [-7.38, -1.33, 19.3], [-8.85, -5.33, 20.56], [-11.8, -8.0, 20.56], [-2.95, 0.0, 20.56], [-11.8, -2.67, 20.56], [-10.33, -1.33, 21.82], [-7.59, -9.34, 22.03], [-7.16, -4.0, 22.03], [-10.33, -6.67, 22.25], [-5.9, 0.0, 23.51], [-8.85, -2.67, 23.51], [-11.8, -5.33, 23.51], [-8.85, -8.0, 23.51], [-7.38, -6.67, 24.77], [-10.54, -4.0, 24.98], [-10.11, -9.34, 24.98], [-7.38, -1.32, 25.22], [-8.52, -4.94, 26.3], [-11.86, -8.06, 26.51], [-2.93, -0.06, 26.39], [-11.81, -2.71, 26.41], [-10.43, -1.35, 27.64], [-7.48, -9.59, 27.88], [-7.11, -3.73, 28.11], [-10.1, -6.42, 27.57], [-6.22, -0.51, 29.35], [-9.0, -2.46, 29.48], [-10.88, -5.23, 29.5], [-8.86, -7.92, 28.82], [-6.96, -7.06, 29.89], [-10.72, -8.94, 29.81], [-4.12, -3.09, 7.19], [-2.13, -1.51, 7.45], [-3.34, -4.81, 8.95], [-5.3, -8.87, 9.13], [-15.15, -10.62, 8.81], [-5.92, -2.46, 8.76], [-4.65, -1.24, 10.32], [-13.58, -9.34, 10.1], [-12.98, -4.08, 10.1], [-4.44, -6.7, 10.39], [-6.08, -10.51, 11.85], [-2.9, -2.69, 11.68], [-5.91, -5.35, 11.69], [-14.72, -7.99, 11.68], [-13.28, -6.67, 12.97], [-4.64, -4.0, 13.18], [-16.01, -9.34, 13.18], [-1.48, -1.33, 13.39], [-2.95, -5.33, 14.66], [-5.9, -8.0, 14.66], [-8.85, 0.0, 14.66], [-5.9, -2.67, 14.66], [-4.43, -1.33, 15.92], [-13.49, -9.34, 16.13], [-13.06, -4.0, 16.13], [-4.43, -6.67, 16.34], [0.0, 0.0, 17.61], [-2.95, -2.67, 17.61], [-5.9, -5.33, 17.61], [-14.75, -8.0, 17.61], [-13.28, -6.67, 18.87], [-4.64, -4.0, 19.08], [-16.01, -9.34, 19.08], [-1.48, -1.33, 19.3], [-2.95, -5.33, 20.56], [-5.9, -8.0, 20.56], [-8.85, 0.0, 20.56], [-5.9, -2.67, 20.56], [-4.43, -1.33, 21.82], [-13.49, -9.34, 22.03], [-13.06, -4.0, 22.03], [-4.43, -6.67, 22.25], [0.0, 0.0, 23.51], [-2.95, -2.67, 23.51], [-5.9, -5.33, 23.51], [-14.75, -8.0, 23.51], [-13.28, -6.67, 24.77], [-4.64, -4.0, 24.98], [-16.01, -9.34, 24.98], [-1.48, -1.4, 25.14], [-14.49, -5.1, 26.5], [-5.81, -7.94, 26.54], [-8.91, -0.02, 26.47], [-5.86, -2.63, 26.46], [-4.31, -1.44, 27.74], [-13.6, -9.43, 28.02], [-12.71, -3.85, 28.25], [-4.29, -6.35, 28.14], [-0.81, -1.11, 29.33], [-3.21, -3.12, 29.57], [-5.69, -4.93, 29.61], [-14.74, -7.79, 29.47], [-12.58, -6.87, 29.74], [-16.47, -9.98, 30.21], [-0.98, -0.1, 43.12], [-9.45, -10.24, 43.27], [-10.21, -0.63, 43.27], [-8.99, -0.86, 40.93], [-11.52, -0.35, 41.0], [-8.14, -10.52, 41.0], [-0.98, -0.1, 38.72], [-9.42, -10.26, 38.72], [-10.24, -0.61, 38.73], [-8.99, -0.86, 36.46], [-11.52, -0.35, 36.46], [-8.13, -10.52, 36.47], [-0.98, -0.07, 34.21], [-9.41, -10.25, 34.2], [-10.24, -0.61, 34.18], [-1.46, -2.37, 32.0], [-11.62, -0.5, 31.99], [-8.15, -10.47, 31.84], [-10.25, -7.72, 43.12], [-12.82, -7.19, 43.27], [-7.68, -8.25, 43.27], [-6.46, -8.48, 40.93], [-8.99, -7.97, 41.0], [-11.51, -7.47, 41.0], [-10.25, -7.72, 38.72], [-12.79, -7.21, 38.72], [-7.71, -8.23, 38.73], [-6.46, -8.48, 36.46], [-8.99, -7.97, 36.47], [-11.5, -7.46, 36.48], [-10.25, -7.7, 34.25], [-12.78, -7.21, 34.2], [-7.71, -8.22, 34.18], [-10.7, -9.99, 32.06], [-9.0, -7.93, 31.97], [-11.47, -7.46, 31.97], [-13.62, -4.67, 43.12], [-4.39, -4.15, 43.27], [-11.06, -5.2, 43.27], [-9.83, -5.44, 40.93], [-12.36, -4.92, 41.0], [-3.08, -4.42, 41.0], [-13.62, -4.67, 38.72], [-4.36, -4.16, 38.72], [-11.08, -5.18, 38.73], [-9.83, -5.42, 36.46], [-12.36, -4.92, 36.47], [-3.08, -4.42, 36.46], [-13.62, -4.7, 34.23], [-4.34, -4.15, 34.16], [-11.09, -5.17, 34.17], [-13.98, -7.01, 31.93], [-12.4, -4.81, 31.95], [-3.01, -4.49, 31.92], [-5.19, -1.62, 43.12], [-7.76, -1.1, 43.27], [-2.63, -2.15, 43.27], [-1.4, -2.39, 40.93], [-3.93, -1.88, 41.0], [-6.45, -1.37, 41.0], [-5.19, -1.62, 38.72], [-7.73, -1.11, 38.72], [-2.65, -2.13, 38.73], [-1.4, -2.38, 36.46], [-3.94, -1.88, 36.46], [-6.45, -1.37, 36.46], [-5.2, -1.64, 34.22], [-7.73, -1.11, 34.17], [-2.66, -2.13, 34.18], [-5.54, -3.95, 31.93], [-3.95, -1.79, 31.93], [-6.42, -1.43, 31.9], [-14.46, -9.25, 43.12], [-5.23, -8.72, 43.27], [-11.9, -9.77, 43.27], [-10.67, -10.01, 40.93], [-13.2, -9.5, 41.0], [-15.73, -8.99, 41.0], [-14.46, -9.24, 38.72], [-5.2, -8.73, 38.72], [-11.92, -9.75, 38.73], [-10.67, -10.01, 36.47], [-13.21, -9.5, 36.48], [-15.72, -8.99, 36.47], [-14.46, -9.23, 34.23], [-5.21, -8.74, 34.21], [-11.94, -9.76, 34.22], [-9.0, -0.87, 31.97], [-13.22, -9.58, 31.97], [-15.66, -8.83, 32.06], [-6.03, -6.2, 43.12], [-8.61, -5.67, 43.27], [-15.27, -6.72, 43.27], [-14.04, -6.96, 40.93], [-4.77, -6.45, 41.0], [-7.3, -5.94, 41.0], [-6.04, -6.2, 38.72], [-8.58, -5.68, 38.72], [-15.3, -6.7, 38.73], [-14.05, -6.96, 36.46], [-4.79, -6.44, 36.46], [-7.29, -5.94, 36.46], [-6.04, -6.19, 34.17], [-8.59, -5.68, 34.19], [-15.3, -6.69, 34.21], [-6.43, -8.46, 31.98], [-4.73, -6.44, 31.96], [-7.38, -5.83, 31.89], [-9.41, -3.15, 43.12], [-11.98, -2.62, 43.27], [-6.84, -3.68, 43.27], [-5.61, -3.91, 40.93], [-8.15, -3.4, 41.0], [-10.67, -2.89, 41.0], [-9.41, -3.15, 38.72], [-11.95, -2.63, 38.72], [-6.87, -3.66, 38.73], [-5.61, -3.91, 36.46], [-8.15, -3.4, 36.45], [-10.66, -2.89, 36.46], [-9.41, -3.14, 34.18], [-11.96, -2.63, 34.18], [-6.86, -3.66, 34.17], [-9.9, -5.37, 31.96], [-8.13, -3.36, 31.93], [-10.69, -2.86, 31.86]], "largest_force_eV_per_A": 0.05}, "notes_on_the_results": {"known_limit": "Against measurements of liquid metals on crystals with a gap, this method's works of separation did worse than predicting no change. They are those of ideal, clean faces, and can be many times the measured ones, above all on diamond, SiC and nitrides. Our DFT code often warns that a k-mesh, which is shifted off Γ, lacks the crystal's symmetry. For 107 bulk crystals with that warning, the HSE06 gaps were within 0.1 eV of VASP's. Its effect on the slabs is untested. ", "warnings": ["MgSiAs₂'s bare levels, and so the dipole, are those of its partly filled plane, and may be far from a real surface's. So may the line-up, where the crystals hardly bond.", "The joined cell has rearranged, moving an atom of Mg in MgSiAs₂ by 1.4 Å, and another search could end elsewhere."]}, "run_times": ["structure search with the learned potential PET-MAD and D3 (254 atoms): 431 s on 16 vCPUs (AMD EPYC).", "r²SCAN+rVV10 potentials and edges of a bulk crystal in our DFT code (8 atoms): 14 s on 16 vCPUs (Intel Xeon).", "HSE06 band edges of a bulk crystal in our DFT code (8 atoms): 16 s on 16 vCPUs (AMD EPYC).", "r²SCAN+rVV10 relaxation of a slab in our DFT code, 5 runs (126 to 254 atoms): 100 to 1,958 s each on 16 vCPUs (AMD EPYC, Intel Xeon).", "r²SCAN+rVV10 single point of a slab in our DFT code, 2 runs (254 atoms): 515 to 638 s each on 60 vCPUs (AMD EPYC, Intel Xeon).", "r²SCAN+rVV10 single point of a slab in our DFT code, 3 runs (126 to 128 atoms): 113 to 336 s each on 16 vCPUs (Intel Xeon)."]}